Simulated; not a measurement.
{"step": "C2H5* → C2H4* + H*", "face": "NiSi₂(111)", "method": "r²SCAN+rVV10 single points in two plane-wave PAW programs, our DFT code and VASP 6.6.1 (at 600 eV, mostly on its GW or hard potentials, with real-space projectors and from a rough start in RPBE), on a saddle and the minima on its two sides, as rev-vdW-DF2 made them from a learned potential's path. They share the slab of 108 atoms, the k-mesh and the smearing. Both values are without spin, so that they can be compared. rev-vdW-DF2 found no moment at the saddle, though r²SCAN may have a lower, magnetic state. The minima needn't be the lowest states of the reactants and products, and a star marks what is adsorbed. This tests the programs, and says nothing of the functional's own error.", "bonded": {"before": "C to 1 Si", "top": "C to 1 Si; H to 1 Si", "after": "H to 1 Si"}, "top_above_the_minimum_before_it_eV": {"our DFT code": 1.901, "VASP": 1.898, "difference": "0.003 eV, 0.2% of their mean size"}, "top_above_the_minimum_after_it_eV": {"our DFT code": 0.276, "VASP": 0.274, "difference": "0.002 eV, 0.7% of their mean size"}, "run_times": ["r²SCAN+rVV10 single point on a slab in our DFT code, with a search for lower electronic states, 3 runs (115 atoms): 136 to 204 s each on 16 vCPUs (AMD EPYC)."]}